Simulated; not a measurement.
{"material": "Fm-3m K₂Pt(110) on Ia-3 Gd₂O₃(110)", "family": "junctions of semiconductors and insulators", "design": {"substrate": "Gd2O3", "film": "K2Pt", "fit": 1}, "method": "One abrupt interface between two stoichiometric slabs in vacuum, at 0 K, with the film strained to the substrate. Indices are on the axes of each space group's standard setting. Each crystal was relaxed beforehand in r²SCAN+rVV10 in VASP. The learned potential PET-MAD ranked its faces and endings, and with D3 chose the arrangement, and but for magnetic metals and some other magnets set the film's thinning and inner displacements and each slab's far face, which DFT holds as they are. r²SCAN+rVV10 in our DFT code (PAW, 480 eV, dipole correction) relaxed up to 6 Å on each side of the interface, and the same atoms of each slab alone, for up to three pairs of endings. The values are those of the pair with the highest work of separation less the cost of its two cuts, which is the potential's less what the bare slabs gain in DFT. Band edges are those of the unstrained bulk crystals in HSE06, plus any spin–orbit shift from r²SCAN in VASP, lined up by the atoms' potentials in each slab's middle, and followed to the interface along any field there.", "check_against_measurements": {"summary": "The valence offsets were compared with published measurements on 103 pairs, whatever face was measured, and the conduction offsets on 40, many of them derived from measured gaps. They were 0.91 and 0.93 eV off (root mean square). Half of the valence offsets were within 0.38 eV, but 19 missed by over 1 eV, and the worst by 3.9 eV. Sorted afterwards, those with a face that is said to be made neutral by a partly filled plane, or with a warning of a field, did no better than predicting no change, and those with a gap of over 6 eV were about 1.2 eV off. The work and the dipole are unchecked. About a fifth of the library was added after this comparison: most of its magnets, ordered alloys and semimetals, every crystal of over 24 atoms, and those with Pr, Nd or a noble gas.", "properties": {"valence offset": {"bar": "missed, with a mean error in a change of 0.92 eV, against a bar of 0.35 and 1.76 for predicting no change", "least_change_taken_as_resolved": "0.95 eV"}, "conduction offset": {"bar": "missed, with a mean error in a change of 0.70 eV, against a bar of 0.35 and 1.42 for predicting no change", "least_change_taken_as_resolved": "0.95 eV"}}}, "known_limit": "Where our DFT code holds a lanthanide's 4f shell in the core, it uses pslibrary's PAW files with an added f projector. That projector was set by agreement with VASP, so a repeat in VASP isn't wholly independent. Our DFT code often warns that a k-mesh, which is shifted off Γ, lacks the crystal's symmetry. For 107 bulk crystals with that warning, the HSE06 gaps were within 0.1 eV of VASP's. Its effect on the slabs is untested.", "warnings": ["The 4f electrons of Gd are held in the core, as for a trivalent atom, by pslibrary's PAW files with an added f projector that was set by agreement with VASP.", "Only those faces of Gd₂O₃ that have small cells were tried, so it may have one of lower energy.", "Nothing tests how far the two crystals would react in time, or whether this interface could be grown. Other faces, endings or oxygen contents can give very different values."], "substrate": {"formula": "Gd2O3", "space_group": "Ia-3", "lattice_lengths_A": [10.717, 10.717, 10.717], "face": "(110)", "cells_in_the_ending": 1, "outer_planes_before_relaxing": "Gd₃O₃, GdO₃ at 0.4 Å, GdO₃ at 1.9 Å, Gd₃O₂ at 2.2 Å", "on_the_relaxed_bare_face": "each element's outermost atom lies at a depth of 0.0 Å for O and 0.0 Å for Gd", "hse06_gap_eV": 5.39, "r2scan_rvv10_gap_without_spin_orbit_coupling_eV": 4.34, "spin_orbit_coupling_included": true, "bare_ionisation_energy_eV": 5.69, "bare_electron_affinity_eV": 0.29}, "film": {"formula": "K2Pt", "space_group": "Fm-3m", "lattice_lengths_A": [7.495, 7.495, 7.495], "face": "(110)", "cells_in_the_ending": 1, "outer_planes_before_relaxing": "K₂Pt, K₂Pt at 2.6 Å", "on_the_relaxed_bare_face": "each element's outermost atom lies at a depth of 0.0 Å for K and 0.2 Å for Pt", "note": "The lattice lengths are the unstrained crystal's, and the bare levels the strained film's.", "hse06_gap_eV": 1.82, "r2scan_rvv10_gap_without_spin_orbit_coupling_eV": 1.55, "spin_orbit_coupling_included": true, "bare_ionisation_energy_eV": 3.61, "bare_electron_affinity_eV": 1.79}, "fit": "2 cells of K₂Pt(110) on 1 of Gd₂O₃(110), with [1-12] along [1-1-1], in 81.2 Å² and 154 atoms; the film is strained by +1.1% and +1.1% in the plane and −1.0% along its normal", "values": {"valence_offset_eV": 2.01, "conduction_offset_eV": -1.55, "work_of_separation_J_per_m2": 1.03, "shortest_distance_across_A": 2.57, "interface_dipole_eV": -0.06, "alignment": "straddling (type I), with the lower conduction edge in K₂Pt and the higher valence edge in K₂Pt"}, "standard_errors": {"work_of_separation_J_per_m2": 0.01, "valence_offset_eV": 0.03, "conduction_offset_eV": 0.03, "interface_dipole_eV": 0.07, "shortest_distance_across_A": 0.02}, "definitions": {"valence_offset_eV": "The film's valence edge less the substrate's.", "conduction_offset_eV": "The film's conduction edge less the substrate's.", "work_of_separation_J_per_m2": "The energy to part the interface into two relaxed slabs, with the film still strained.", "shortest_distance_across_A": "The shortest distance between an atom of the substrate and one of the film.", "interface_dipole_eV": "How far joining raises the film's levels against the substrate's, from where a common vacuum level puts them.", "standard_errors": "Rough allowances for tied endings, a field in a slab, charge in r²SCAN's bands or a semimetal's gap on the k-mesh. They aren't statistical, and leave out the method's own error."}, "search": ["the learned potential PET-MAD, with D3's dispersion, relaxed 32 placings of 2 pairs of endings, and has a work of separation of 1.07 J/m² for this one", "Gd₂O₃ ends, before relaxing and in one cell of its face, in Gd₃O₃, GdO₃ at 0.4 Å, GdO₃ at 1.9 Å, Gd₃O₂ at 2.2 Å", "K₂Pt ends, before relaxing and in one cell of its face, in K₂Pt, K₂Pt at 2.6 Å", "the potential has no spin, and was given Y in place of Gd"], "other_endings": ["in the same DFT with Gd₂O₃ ending in GdO₃, Gd₃O₂ at 0.4 Å, O at 0.6 Å, Gd₃O₃ at 2.1 Å, which ranks 0.03 J/m² behind: valence offset +2.08 eV, conduction offset −1.49 eV, dipole −0.21 eV and work of separation 1.00 J/m², with a bare ionisation energy of 5.90 eV for Gd₂O₃ and K–O nearest across (its joined cell's furthest atom, of Pt, moved 0.49 Å)", "another pair of endings ties with the first, in this ranking or in the potential's alone, so its values could have come first"], "bonding": "shortest distance across 2.57 Å (K–O, the film's atom first); contacts within 1.17 times their covalent radii and 0.7 Å of both atoms' shortest: K–O 7.4 per nm² at 2.57–2.73 Å, Pt–Gd 2.5 per nm² at 2.70–2.84 Å", "structure": {"cell_A": [[9.281, 0.0, 0.0], [-3.094, 8.75, 0.0], [0.0, 0.0, 53.76]], "symbols": "O Gd O O Gd Gd O O Gd O Gd O O O Gd Gd O O O Gd O Gd O O Gd Gd O O Gd O Gd O O O Gd Gd O O O Gd O Gd O O Gd Gd O O Gd O Gd O O O Gd Gd O O O Gd O Gd O O Gd Gd O O Gd O Gd O O O Gd Gd O O O Gd O Gd O O Gd Gd O O Gd O Gd O O O Gd Gd O O O Gd K K Pt K K Pt K K Pt K K Pt K K Pt K K Pt K K Pt K K Pt K K Pt K K Pt K K Pt K K Pt K K Pt K K Pt K K Pt K K Pt K K Pt K K Pt", "substrate_atoms": 100, "positions_from_the_learned_potential_A": [[0.88, 4.3, 6.66], [4.34, 0.21, 6.86], [3.85, 2.33, 6.73], [6.72, 5.98, 6.89], [1.56, 2.26, 7.03], [4.66, 6.6, 7.05], [2.48, 7.08, 6.94], [-0.64, 2.02, 7.23], [-1.24, 4.23, 7.2], [2.29, 0.02, 7.26], [1.75, 5.41, 8.35], [5.31, 7.93, 8.57], [5.32, 0.85, 8.64], [4.09, 5.29, 8.63], [4.47, 3.04, 8.73], [-1.75, 7.35, 8.64], [6.68, 3.42, 8.86], [2.13, 3.16, 8.93], [-0.47, 5.47, 8.88], [7.56, 1.28, 8.97], [-0.74, 8.64, 10.28], [4.43, 6.73, 10.4], [2.1, 6.54, 10.36], [-0.47, 2.34, 10.54], [-1.54, 4.38, 10.62], [4.63, 0.0, 10.63], [6.66, 6.42, 10.68], [4.1, 2.22, 10.85], [1.75, 2.04, 10.84], [6.93, 0.08, 10.93], [-1.35, 7.52, 12.22], [6.68, 3.27, 12.29], [4.1, 5.64, 12.3], [-0.49, 5.32, 12.38], [1.74, 5.74, 12.45], [7.93, 1.37, 12.45], [2.08, 3.5, 12.53], [0.86, 7.94, 12.61], [0.86, 0.82, 12.62], [4.45, 3.42, 12.69], [3.95, 8.74, 14.03], [7.54, 4.51, 14.11], [-2.35, 6.8, 14.12], [3.83, 1.87, 14.25], [4.64, 6.56, 14.35], [1.55, 2.19, 14.35], [-0.74, 2.5, 14.44], [2.35, 6.32, 14.57], [1.74, 8.61, 14.59], [5.33, 4.38, 14.67], [7.93, 0.96, 16.01], [2.24, 3.55, 16.08], [-0.86, 5.19, 16.09], [1.01, 0.88, 16.17], [-1.74, 7.38, 16.24], [4.45, 3.01, 16.24], [0.49, 7.81, 16.31], [5.18, 7.49, 16.4], [5.7, 1.11, 16.41], [1.35, 5.61, 16.48], [5.45, 4.3, 17.82], [1.35, 2.32, 17.9], [8.27, 2.14, 17.91], [2.6, 6.7, 18.04], [4.64, 0.0, 18.14], [-1.55, 4.38, 18.14], [3.58, 2.05, 18.23], [-2.08, 6.61, 18.36], [4.83, 6.43, 18.38], [0.74, 4.45, 18.46], [4.86, 3.15, 19.72], [0.47, 7.65, 19.83], [1.0, 1.26, 19.83], [5.72, 0.94, 19.93], [7.93, 1.37, 19.98], [1.75, 5.74, 20.0], [5.18, 7.89, 20.05], [7.06, 3.56, 20.16], [3.96, 5.2, 20.15], [-1.76, 7.82, 20.15], [0.91, 4.35, 21.59], [4.45, 0.1, 21.62], [3.81, 2.38, 21.53], [6.91, 6.26, 21.72], [1.54, 2.2, 21.87], [4.58, 6.57, 21.9], [2.33, 6.88, 21.97], [8.57, 1.96, 22.08], [-1.34, 4.24, 22.13], [2.23, 0.01, 22.2], [1.76, 5.23, 23.53], [5.38, 7.94, 23.55], [5.27, 0.86, 23.58], [4.05, 5.17, 23.5], [4.45, 3.03, 23.49], [-1.78, 7.36, 23.46], [6.67, 3.35, 23.68], [2.21, 3.0, 23.84], [-0.49, 5.67, 23.78], [7.41, 1.19, 23.8], [1.59, 2.29, 47.09], [1.79, 8.7, 47.1], [1.68, 5.49, 46.94], [6.31, 2.22, 44.45], [3.25, 4.38, 44.45], [3.23, 1.12, 44.57], [1.67, 2.22, 41.87], [4.79, 0.01, 41.88], [1.69, 5.49, 41.88], [6.31, 2.22, 39.25], [3.24, 4.39, 39.25], [3.23, 1.12, 39.25], [1.67, 2.22, 36.63], [4.79, 0.01, 36.63], [1.69, 5.49, 36.63], [6.31, 2.22, 34.0], [3.24, 4.39, 34.0], [3.23, 1.12, 34.0], [1.67, 2.22, 31.38], [4.79, 0.01, 31.38], [1.69, 5.49, 31.38], [6.25, 2.29, 28.85], [3.31, 4.43, 28.8], [3.21, 1.14, 28.76], [1.55, 2.41, 26.23], [1.67, 8.74, 26.07], [1.65, 5.61, 26.39], [4.68, 6.66, 47.09], [-1.3, 4.33, 47.1], [7.87, 1.12, 46.94], [0.12, 6.6, 44.45], [0.16, 0.01, 44.45], [6.32, 5.49, 44.57], [4.77, 6.59, 41.87], [-1.4, 4.39, 41.88], [7.87, 1.12, 41.88], [0.13, 6.59, 39.25], [0.15, 0.01, 39.25], [6.33, 5.49, 39.25], [4.77, 6.59, 36.63], [-1.4, 4.39, 36.63], [7.87, 1.12, 36.63], [0.13, 6.59, 34.0], [0.15, 0.01, 34.0], [6.33, 5.49, 34.0], [4.77, 6.59, 31.38], [-1.4, 4.39, 31.38], [7.87, 1.12, 31.38], [0.06, 6.62, 28.83], [-2.89, 8.66, 28.84], [6.32, 5.49, 28.73], [4.63, 6.53, 25.76], [-1.44, 4.37, 25.92], [7.91, 1.1, 26.48]], "relaxed_positions_A": [[0.88, 4.3, 6.66], [4.34, 0.21, 6.86], [3.85, 2.33, 6.73], [6.72, 5.98, 6.89], [1.56, 2.26, 7.03], [4.66, 6.6, 7.05], [2.48, 7.08, 6.94], [-0.64, 2.02, 7.23], [-1.24, 4.23, 7.2], [2.29, 0.02, 7.26], [1.75, 5.41, 8.35], [5.31, 7.93, 8.57], [5.32, 0.85, 8.64], [4.09, 5.29, 8.63], [4.47, 3.04, 8.73], [-1.75, 7.35, 8.64], [6.68, 3.42, 8.86], [2.13, 3.16, 8.93], [-0.47, 5.47, 8.88], [7.56, 1.28, 8.97], [-0.74, 8.64, 10.28], [4.43, 6.73, 10.4], [2.1, 6.54, 10.36], [-0.47, 2.34, 10.54], [-1.54, 4.38, 10.62], [4.63, 0.0, 10.63], [6.66, 6.42, 10.68], [4.1, 2.22, 10.85], [1.75, 2.04, 10.84], [6.93, 0.08, 10.93], [-1.35, 7.52, 12.22], [6.68, 3.27, 12.29], [4.1, 5.64, 12.3], [-0.49, 5.32, 12.38], [1.74, 5.74, 12.45], [7.93, 1.37, 12.45], [2.08, 3.5, 12.53], [0.86, 7.94, 12.61], [0.86, 0.82, 12.62], [4.45, 3.42, 12.69], [3.95, 8.74, 14.03], [7.54, 4.51, 14.11], [-2.35, 6.8, 14.12], [3.83, 1.87, 14.25], [4.64, 6.56, 14.35], [1.55, 2.19, 14.35], [-0.74, 2.5, 14.44], [2.35, 6.32, 14.57], [1.74, 8.61, 14.59], [5.33, 4.38, 14.67], [7.93, 0.96, 16.01], [2.24, 3.55, 16.08], [-0.86, 5.19, 16.09], [1.01, 0.88, 16.17], [-1.74, 7.38, 16.24], [4.45, 3.01, 16.24], [0.49, 7.81, 16.31], [5.18, 7.49, 16.4], [5.7, 1.11, 16.41], [1.35, 5.61, 16.48], [5.45, 4.3, 17.82], [1.35, 2.32, 17.9], [8.27, 2.14, 17.91], [2.6, 6.7, 18.04], [4.64, 0.0, 18.14], [-1.55, 4.38, 18.14], [3.58, 2.05, 18.23], [-2.08, 6.61, 18.36], [4.83, 6.43, 18.38], [0.74, 4.45, 18.46], [4.85, 3.15, 19.78], [0.48, 7.64, 19.87], [1.01, 1.26, 19.87], [5.71, 0.94, 19.97], [7.93, 1.38, 20.03], [1.74, 5.73, 20.05], [5.18, 7.88, 20.09], [7.06, 3.58, 20.2], [3.94, 5.19, 20.19], [-1.76, 7.81, 20.22], [0.89, 4.35, 21.67], [4.46, 0.1, 21.7], [3.83, 2.4, 21.65], [6.92, 6.29, 21.83], [1.53, 2.2, 21.95], [4.58, 6.56, 21.98], [2.33, 6.86, 22.05], [8.55, 1.94, 22.16], [-1.36, 4.24, 22.23], [2.24, 0.0, 22.26], [1.75, 5.24, 23.66], [5.37, 7.92, 23.65], [5.25, 0.8, 23.72], [4.05, 5.15, 23.61], [4.43, 3.0, 23.66], [-1.77, 7.39, 23.61], [6.66, 3.33, 23.82], [2.15, 2.99, 23.97], [-0.52, 5.64, 23.9], [7.41, 1.17, 23.94], [1.58, 2.32, 47.19], [1.78, 8.73, 47.19], [1.68, 5.52, 47.03], [6.3, 2.26, 44.54], [3.24, 4.41, 44.55], [3.22, 1.15, 44.66], [1.67, 2.25, 41.97], [4.78, 0.04, 41.97], [1.68, 5.52, 41.97], [6.31, 2.25, 39.34], [3.23, 4.42, 39.35], [3.22, 1.15, 39.35], [1.67, 2.25, 36.72], [4.78, 0.04, 36.72], [1.68, 5.52, 36.72], [6.31, 2.25, 34.09], [3.23, 4.42, 34.1], [3.22, 1.15, 34.1], [1.67, 2.25, 31.47], [4.78, 0.04, 31.47], [1.68, 5.52, 31.47], [6.27, 2.31, 28.94], [3.3, 4.48, 28.9], [3.23, 1.18, 28.82], [1.52, 2.46, 26.4], [1.72, 8.75, 26.25], [1.65, 5.66, 26.46], [4.67, 6.69, 47.19], [-1.31, 4.36, 47.19], [7.86, 1.15, 47.03], [0.11, 6.63, 44.54], [0.15, 0.04, 44.55], [6.31, 5.52, 44.66], [4.76, 6.62, 41.97], [-1.41, 4.42, 41.97], [7.86, 1.15, 41.97], [0.12, 6.62, 39.34], [0.14, 0.04, 39.35], [6.32, 5.52, 39.35], [4.76, 6.62, 36.72], [-1.41, 4.42, 36.72], [7.86, 1.15, 36.72], [0.12, 6.62, 34.09], [0.14, 0.04, 34.1], [6.32, 5.52, 34.1], [4.76, 6.62, 31.47], [-1.41, 4.42, 31.47], [7.86, 1.15, 31.47], [0.07, 6.64, 28.92], [-2.89, 8.68, 28.97], [6.33, 5.51, 28.77], [4.64, 6.51, 25.87], [-1.43, 4.36, 26.02], [7.95, 1.1, 26.58]], "largest_force_eV_per_A": 0.06}, "run_times": ["structure search with the learned potential PET-MAD and D3 (154 atoms): 475 s on 16 vCPUs (AMD EPYC).", "r²SCAN+rVV10 potentials and edges of a bulk crystal in our DFT code (40 atoms): 15 s on 16 vCPUs (AMD EPYC).", "HSE06 band edges of a bulk crystal in our DFT code (40 atoms): 206 s on 60 vCPUs (AMD EPYC).", "r²SCAN+rVV10 potentials and edges of a bulk crystal in our DFT code (3 atoms): 7 s on 16 vCPUs (AMD EPYC).", "HSE06 band edges of a bulk crystal in our DFT code (3 atoms): 7 s on 16 vCPUs (AMD EPYC).", "r²SCAN+rVV10 relaxation of a slab in our DFT code, 4 runs (100 to 154 atoms): 340 to 3,232 s each on 16 vCPUs (AMD EPYC, Intel Xeon).", "r²SCAN+rVV10 single point of a slab in our DFT code, 2 runs (154 atoms): 1,404 to 2,062 s each on 60 vCPUs (Intel Xeon).", "r²SCAN+rVV10 single point of a slab in our DFT code, 2 runs (100 atoms): 258 to 341 s each on 16 vCPUs (AMD EPYC).", "r²SCAN+rVV10 relaxation of a slab in our DFT code (54 atoms): 27 s on 16 vCPUs (AMD EPYC).", "r²SCAN+rVV10 single point of a slab in our DFT code (54 atoms): 56 s on 16 vCPUs (AMD EPYC)."]}